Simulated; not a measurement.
{"series": "Ions by the loss of OH from SnH(OH)ₙ, in the gas", "what_changes": "the number of OH ligands, n", "about": "These values are gathered from the members' own records, and the series may have further members that aren't given here. A pair of members is compared in the methods that have both. The methods disagree on it if two put it in opposite orders, each by more than any stated margin, and it's otherwise too close to tell if one is within that margin. Signs are counted likewise. A percentage is null where the mean size is within the margin. Agreement between methods doesn't show that they're right.", "quantities": [{"quantity": "the threshold at 0 K of dissociative attachment, with the electron on what is lost, in eV", "methods_and_checks": ["A threshold is the least energy that an electron has to bring for the parts at rest, with no barrier or resonance calculated, and a negative one means that the step gives out energy. Single points in PySCF, in a triple-zeta basis with diffuse functions (quadruple zeta for CCSD(T)), on ωB97X-D3(BJ) structures, with a shared spin–orbit shift and, unless the value is vertical, zero-point energy. A member may never have been made. Each ion has the lowest form that any start reached. Other isomers weren't searched for, and may lie lower. Thresholds of attachment aren't checked against measurements."], "members": [{"member": "e⁻ + SnH(OH)2 → SnH(OH) + OH⁻", "ωB97M-V": 0.65, "PBE0-D3(BJ)": 0.78, "r²SCAN-D4": 0.87, "B2GP-PLYP-D3(BJ)": 0.59, "CCSD(T)": 0.59}, {"member": "e⁻ + SnH(OH)3 → SnH(OH)2 + OH⁻", "ωB97M-V": 2.19, "PBE0-D3(BJ)": 2.17, "r²SCAN-D4": 2.1, "B2GP-PLYP-D3(BJ)": 2.15, "CCSD(T)": 2.23}], "agreement": {"margin": 0.05, "all methods": {"on_each_member's_sign": {"agree": 2, "disagree": 0}, "on_each_pair's_order": {"agree": 1, "disagree": 0}}, "PBE0-D3(BJ) against ωB97M-V": {"on_each_member's_sign": {"agree": 2, "disagree": 0}, "on_each_pair's_order": {"agree": 1, "disagree": 0}, "mean_difference": 0.055, "mean_absolute_difference_as_percent_of_the_mean_size": 5.3, "mean_absolute_difference_in_changes_between_members_as_percent_of_their_mean_size": 9.7}, "r²SCAN-D4 against ωB97M-V": {"on_each_member's_sign": {"agree": 2, "disagree": 0}, "on_each_pair's_order": {"agree": 1, "disagree": 0}, "mean_difference": 0.065, "mean_absolute_difference_as_percent_of_the_mean_size": 10.9, "mean_absolute_difference_in_changes_between_members_as_percent_of_their_mean_size": 20.1}, "B2GP-PLYP-D3(BJ) against ωB97M-V": {"on_each_member's_sign": {"agree": 2, "disagree": 0}, "on_each_pair's_order": {"agree": 1, "disagree": 0}, "mean_difference": -0.05, "mean_absolute_difference_as_percent_of_the_mean_size": 3.5, "mean_absolute_difference_in_changes_between_members_as_percent_of_their_mean_size": 1.3}, "CCSD(T) against ωB97M-V": {"on_each_member's_sign": {"agree": 2, "disagree": 0}, "on_each_pair's_order": {"agree": 1, "disagree": 0}, "mean_difference": -0.01, "mean_absolute_difference_as_percent_of_the_mean_size": 3.5, "mean_absolute_difference_in_changes_between_members_as_percent_of_their_mean_size": 6.5}}}]}